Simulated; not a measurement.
{"series": "Thermal ALD from MoCl5 and SiH2Cl2", "what_changes": "the film or its face", "about": "These values are gathered from the members' own records, and the series may have further members that aren't given here. A pair of members is compared in the methods that have both. The methods disagree on it if two put it in opposite orders, each by more than any stated margin, and it's otherwise too close to tell if one is within that margin. Signs are counted likewise. A percentage is null where the mean size is within the margin. Agreement between methods doesn't show that they're right.", "quantities": [{"quantity": "the width of the film's window of self-limited growth up to 400 °C, in K (25 for each temperature in it)", "methods_and_checks": ["Our own mean-field simulations of thermal ALD on one face of the film, every 25 °C from 50 to 650 °C, with rate constants from plane-wave DFT: rev-vdW-DF2's structures and vibrations, and each functional's single points. Doses are 10 Pa of the precursor for 2 s and 100 Pa of each co-reactant for 10 s. optB88-vdW is close kin to rev-vdW-DF2, and RPBE has no dispersion, which can give a molecule a false barrier to landing. The model has only the film's own surface and buries free carbon only where a quantity says so, so it can miss the decomposition that ends a real window. It assumes that by-products never return, so that an uphill cycle can run, that a dose of Si or B limits itself, and that just one layer of a compound film can react in a cycle, and mixes freely. It also assumes that H and a co-reactant's own species don't crowd the precursor's, though in DFT's layers they do. Many windows rest on that, so a note gives rev-vdW-DF2's value with shared crowding where it differs. Each cycle has its own list of steps, whose choice can change a carbon-bearing precursor's growth hundreds of times, and decide whether there is any. A full layer can jam, since a step's products need their whole size in it, which can give a false lack of growth. Growth can be very sensitive to those sizes: making one residue 7% smaller cut one cycle's a hundredfold, and giving fragments that differ only in H their own sizes, in place of one, moved some onsets by over 200 K, in several functionals alike. Growth counts as the film's where it's near its composition, the precursor doesn't go on depositing with its residues, and no one foreign solid stays favoured, with over one atom a nm² of its foreign elements on the face, through all the doses (in unlimited growth, the precursor's) of the last cycle, or of most of the last ones where they swing. One usually is after some dose, so a real film may be impure. Growth doesn't count as self-limited where a longer dose of the precursor, or of a co-reactant with Al or Zn, was found to raise the deposit steeply, to several layers. All four functionals put every checked deposition from a halide, a carbonyl or RuO4 too far uphill, by about half of its enthalpy's mean size, so a lack of growth, or etching, may be false even where they agree. This model missed our pass mark against published processes (70% of each outcome right, and temperatures within 50 K, better than guessing their median and 75% in order). So did an earlier version, whose cases guided its changes. It ran at its own doses, on flat faces, and is fitted to no case, but wasn't built blind to any. Growth counted, self-limited or not, at any temperature that the paper tried, unless one foreign solid stayed favoured. The figures are rev-vdW-DF2's. Its new cases are too few for a pass. Of 6 processes that grew the metal, it grew it in 3, but all of those are just old cases with one more dose. In 6 that grew an oxide or a nitride, it grew no metal, but nothing else either. For 7 precursors, its temperatures of decomposition were a mean 219 K from the published ones (42% of the absolute temperature; +162 K with its sign), or 120 K (23%; +40 K) if their carbon can become graphite, against 85 K for guessing their median. Many of the published ones are only upper bounds, and one is disputed. On the old cases, which are no test of the changes, it grew the metal in 19 of the 24 that did (RPBE in 4, and rev-vdW-DF2 in 2 if every adsorbate crowds every other), and wrongly in 3 of the 11 that didn't. It was off by 78 K (16%; +58 K) in 18 lowest reported temperatures of growth, against 47 K for guessing, and by 267 K (50%; +255 K) in 8 of decomposition, or 126 K (24%; +37 K) with graphite, against 86 K. Temperatures outside 50 to 650 °C count as those ends, and without graphite 9 of the 15 precursors didn't decompose below 650 °C. Most of the processes that grew the metal burn the ligands of Ru, Rh or Ir, and none confirms the model's growth from a chloride, or of a silicide or an aluminide. The model also missed our pass mark on published processes for Co, Cu, Ni, Pt, W and four nitrides, with no silicide or aluminide among them. They were listed beforehand, but the model was then changed after runs on closely related cycles, and a few weren't calculated. In rev-vdW-DF2 it grew the metal in 13 of 15 that did (7 if every adsorbate crowds every other, and 4 in RPBE), though two of those were only a Cu precursor's own decomposition. The count stayed at 13 until more of nitrogen's steps were added, which made it 14, but that came after these results had been seen, so the gain is no test. It grew the metal in just 2 of 12 more that had been set aside as poorer tests. It grew a conducting nitride in 2 of 10 that did, and only from 450 °C. Of 28 that gave an oxide, another nitride or nothing, it wrongly grew the conductor in 11 (4 with that crowding), and nothing in 14. With O₂ or O₃ as the only co-reactant, all 12 processes of Co, Cu, Ni and W really gave oxides, but it gave the metal in 7. It was off by a mean 122 K (23% of the absolute temperature; +89 K with its sign) in 11 lowest reported temperatures of growth, most of all on the nitrides, against 79 K for guessing their median. In 11 temperatures of decomposition, many only bounds and none on Cu or Ni, it was off by 264 K (51%; +264 K), or 135 K (26%; +84 K) with graphite, against 66 K. Those figures count as 650 °C the 2 that didn't grow below that, and the 7 that didn't decompose (1 with graphite)."], "members": [{"member": "Mo₃Si(110)", "note": "MoCl4 leaves as fast as its vapour pressure in the model allows at 75 °C in optB88-vdW. That rate is an upper bound, and the pressure can be several powers of ten off, so any etching, onset or end of growth there is unsure. In rev-vdW-DF2 at 50 to 400 °C a dose converts or removes nearly all of the main solid in the one layer within reach, so with a deeper reach it might go on.", "rev-vdW-DF2": 0.0, "r²SCAN+rVV10": 0.0, "optB88-vdW": 0.0, "RPBE": 0.0}, {"member": "Mo₅Si₃(110)", "note": "MoCl4 leaves as fast as its vapour pressure in the model allows at 50 to 75 °C in optB88-vdW. That rate is an upper bound, and the pressure can be several powers of ten off, so any etching, onset or end of growth there is unsure. In rev-vdW-DF2 at 225 to 400 °C a dose converts or removes nearly all of the main solid in the one layer within reach, so with a deeper reach it might go on.", "rev-vdW-DF2": 0.0, "r²SCAN+rVV10": 0.0, "optB88-vdW": 0.0, "RPBE": 0.0}], "agreement": {"margin": 25.0, "all methods but RPBE": {"on_each_member's_sign": {"agree": 0, "disagree": 0, "too_close_to_tell": 2}, "on_each_pair's_order": {"agree": 0, "disagree": 0, "too_close_to_tell": 1}}, "all methods": {"on_each_member's_sign": {"agree": 0, "disagree": 0, "too_close_to_tell": 2}, "on_each_pair's_order": {"agree": 0, "disagree": 0, "too_close_to_tell": 1}}, "r²SCAN+rVV10 against rev-vdW-DF2": {"on_each_member's_sign": {"agree": 0, "disagree": 0, "too_close_to_tell": 2}, "on_each_pair's_order": {"agree": 0, "disagree": 0, "too_close_to_tell": 1}, "mean_difference": 0.0, "mean_absolute_difference_as_percent_of_the_mean_size": null, "mean_absolute_difference_in_changes_between_members_as_percent_of_their_mean_size": null}, "optB88-vdW against rev-vdW-DF2": {"on_each_member's_sign": {"agree": 0, "disagree": 0, "too_close_to_tell": 2}, "on_each_pair's_order": {"agree": 0, "disagree": 0, "too_close_to_tell": 1}, "mean_difference": 0.0, "mean_absolute_difference_as_percent_of_the_mean_size": null, "mean_absolute_difference_in_changes_between_members_as_percent_of_their_mean_size": null}, "RPBE against rev-vdW-DF2": {"on_each_member's_sign": {"agree": 0, "disagree": 0, "too_close_to_tell": 2}, "on_each_pair's_order": {"agree": 0, "disagree": 0, "too_close_to_tell": 1}, "mean_difference": 0.0, "mean_absolute_difference_as_percent_of_the_mean_size": null, "mean_absolute_difference_in_changes_between_members_as_percent_of_their_mean_size": null}}}]}